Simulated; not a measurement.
{"material": "F-43m InP(111)B on P6₃/mmc MnTe(0001)", "family": "junctions of semiconductors and insulators", "design": {"substrate": "MnTe", "film": "InP", "fit": 1}, "method": "One abrupt interface between two stoichiometric slabs in vacuum, at 0 K, with the film strained to the substrate. Indices are on the axes of each space group's standard setting. Each crystal was relaxed beforehand in r²SCAN+rVV10 in VASP. The learned potential PET-MAD ranked its faces and endings, and with D3 chose the arrangement, and but for magnetic metals and some other magnets set the film's thinning and inner displacements and each slab's far face, which DFT holds as they are. r²SCAN+rVV10 in our DFT code (PAW, 480 eV, dipole correction) relaxed up to 6 Å on each side of the interface, and the same atoms of each slab alone, for up to three pairs of endings. The values are those of the pair with the highest work of separation less the cost of its two cuts, which is the potential's less what the bare slabs gain in DFT. Band edges are those of the unstrained bulk crystals in HSE06, plus any spin–orbit shift from r²SCAN in VASP, lined up by the atoms' potentials in each slab's middle, and followed to the interface along any field there.", "check_against_measurements": {"summary": "The valence offsets were compared with published measurements on 103 pairs, whatever face was measured, and the conduction offsets on 40, many of them derived from measured gaps. They were 0.91 and 0.93 eV off (root mean square). Half of the valence offsets were within 0.38 eV, but 19 missed by over 1 eV, and the worst by 3.9 eV. Sorted afterwards, those with a face that is said to be made neutral by a partly filled plane, or with a warning of a field, did no better than predicting no change, and those with a gap of over 6 eV were about 1.2 eV off. The work and the dipole are unchecked. About a fifth of the library was added after this comparison: most of its magnets, ordered alloys and semimetals, every crystal of over 24 atoms, and those with Pr, Nd or a noble gas.", "properties": {"valence offset": {"bar": "missed, with a mean error in a change of 0.92 eV, against a bar of 0.35 and 1.76 for predicting no change", "least_change_taken_as_resolved": "0.95 eV"}, "conduction offset": {"bar": "missed, with a mean error in a change of 0.70 eV, against a bar of 0.35 and 1.42 for predicting no change", "least_change_taken_as_resolved": "0.95 eV"}}}, "known_limit": "Our DFT code often warns that a k-mesh, which is shifted off Γ, lacks the crystal's symmetry. For 107 bulk crystals with that warning, the HSE06 gaps were within 0.1 eV of VASP's. Its effect on the slabs is untested.", "warnings": ["HSE06 can miss a magnet's gap by over 1 eV. It makes those of iron(III)'s and chromium(III)'s oxides too wide, and those of manganese(II)'s compounds too narrow.", "Nothing tests how far the two crystals would react in time, or whether this interface could be grown. Other faces, endings or oxygen contents can give very different values."], "caution": "Some of these results are doubtful; see the notes after them.", "substrate": {"formula": "MnTe", "space_group": "P6_3/mmc", "lattice_lengths_A": [4.113, 4.113, 6.571], "face": "(0001)", "cells_in_the_ending": 2, "outer_planes_before_relaxing": "Te, Mn₂ at 1.6 Å", "on_the_relaxed_bare_face": "each element's outermost atom lies at a depth of 0.0 Å for Te and 1.5 Å for Mn", "space_group_note": "The group is that without the spins. The cell was relaxed in a magnetic order of lower symmetry.", "hse06_gap_eV": 1.07, "r2scan_rvv10_gap_without_spin_orbit_coupling_eV": 0.75, "spin_orbit_coupling_included": true, "bare_ionisation_energy_eV": 5.45, "bare_electron_affinity_eV": 4.39}, "film": {"formula": "InP", "space_group": "F-43m", "lattice_lengths_A": [5.886, 5.886, 5.886], "face": "(111)B", "cells_in_the_ending": 4, "outer_planes_before_relaxing": "P₃, In₄ at 0.8 Å", "on_the_relaxed_bare_face": "each element's outermost atom lies at a depth of 0.0 Å for P and 1.1 Å for In", "note": "The lattice lengths are the unstrained crystal's, and the bare levels the strained film's.", "hse06_gap_eV": 1.38, "r2scan_rvv10_gap_without_spin_orbit_coupling_eV": 1.06, "spin_orbit_coupling_included": true, "bare_ionisation_energy_eV": 6.36, "bare_electron_affinity_eV": 4.98}, "fit": "4 cells of InP(111)B on 4 of MnTe(0001), with [1-10] along [11-20], in 58.6 Å² and 112 atoms; the film is strained by −1.2% and −1.2% in the plane and +0.8% along its normal", "values": {"valence_offset_eV": -0.55, "conduction_offset_eV": -0.23, "work_of_separation_J_per_m2": 0.88, "shortest_distance_across_A": 2.45, "interface_dipole_eV": 0.36, "alignment": "staggered (type II), with the lower conduction edge in InP and the higher valence edge in MnTe"}, "standard_errors": {}, "definitions": {"valence_offset_eV": "The film's valence edge less the substrate's.", "conduction_offset_eV": "The film's conduction edge less the substrate's.", "work_of_separation_J_per_m2": "The energy to part the interface into two relaxed slabs, with the film still strained.", "shortest_distance_across_A": "The shortest distance between an atom of the substrate and one of the film.", "interface_dipole_eV": "How far joining raises the film's levels against the substrate's, from where a common vacuum level puts them."}, "search": ["the learned potential PET-MAD, with D3's dispersion, relaxed 32 placings of 2 pairs of endings, and has a work of separation of 0.84 J/m² for this one", "MnTe(0001) is made neutral by a partly filled outer plane, and ends, before relaxing and in 2 cells of its face, in Te, Mn₂ at 1.6 Å", "InP(111)B is made neutral by a partly filled outer plane, and ends, before relaxing and in 4 cells of its face, in P₃, In₄ at 0.8 Å", "the potential has no spin, and was given Mg in place of Mn"], "other_endings": ["in the same DFT with InP ending in In, P₄ at 2.5 Å, which ranks 0.21 J/m² behind: valence offset −0.27 eV, conduction offset +0.04 eV, dipole −0.70 eV and work of separation 0.54 J/m², with a bare ionisation energy of 5.03 eV for InP and P–Te nearest across (its joined cell's furthest atom, of P, moved 0.39 Å; less sure, for next to no gap in the joined cell, states deep in a bare slab's gap and a rearranged bare slab)"], "bonding": "shortest distance across 2.45 Å (P–Te, the film's atom first); contacts within 1.17 times their covalent radii and 0.7 Å of both atoms' shortest: P–Te 1.7 per nm² at 2.45 Å, P–Mn 6.8 per nm² at 2.59–2.68 Å, In–Te 5.1 per nm² at 2.94–3.22 Å", "magnetism": ["bulk MnTe is antiferromagnetic, with 4.3 µB on Mn, which came lowest from 6 collinear starts in VASP's r²SCAN before it was relaxed, by 33 meV for each magnetic atom; longer and non-collinear orders weren't tried, and the real crystal's may differ", "in our DFT code's spheres, which differ from VASP's, its magnetic atoms nearest the interface have 4.3 to 4.4 µB on Mn, against 4.3 to 4.4 µB on Mn at the bare face; inside the slab they have 4.4 µB on Mn", "MnTe's cells are counted as magnetic ones, and its slab's moments needn't cancel", "MnTe's spin–orbit shifts are for one arbitrary direction of its spins", "with spins started as in the bulk, the joined cell has 20.0 µB, and its parts 20.0"], "moments_of_the_structures_atoms_bohr_magnetons": [0.01, 4.37, 4.45, -0.02, 0.03, -4.35, -4.42, 0.01, 0.0, 4.36, 4.36, -0.0, 0.0, -4.35, -4.35, -0.0, 0.0, 4.35, 4.36, 0.01, -0.01, -4.37, -4.37, 0.04, -0.0, 4.3, 4.36, 0.03, 0.01, 4.37, 4.45, -0.02, 0.03, -4.35, -4.42, 0.01, 0.0, 4.36, 4.36, -0.0, 0.0, -4.35, -4.35, -0.0, 0.0, 4.35, 4.35, 0.01, -0.01, -4.37, -4.3, 0.05, -0.0, 4.31, 4.35, 0.02, 0.0, 0.0, 0.0, 0.0, 0.0, 0.0, 0.0, 0.0, 0.0, 0.0, 0.0, 0.0, 0.0, 0.0, 0.0, 0.0, 0.0, 0.0, 0.0, 0.0, 0.0, 0.0, 0.0, 0.0, 0.0, 0.0, 0.0, 0.0, 0.0, 0.0, 0.0, 0.0, 0.0, 0.0, 0.0, 0.0, 0.0, 0.0, 0.0, 0.0, 0.0, 0.0, 0.0, 0.0, 0.0, 0.0, 0.01, 0.01, 0.01, 0.02, 0.02, 0.02, 0.02, 0.0, 0.0, 0.01], "structure": {"cell_A": [[-8.225, 0.0, 0.0], [4.113, -7.123, 0.0], [0.0, 0.0, 61.44]], "symbols": "Te Mn Mn Te Te Mn Mn Te Te Mn Mn Te Te Mn Mn Te Te Mn Mn Te Te Mn Mn Te Te Mn Mn Te Te Mn Mn Te Te Mn Mn Te Te Mn Mn Te Te Mn Mn Te Te Mn Mn Te Te Mn Mn Te Te Mn Mn Te P In In In In P P P P In In In In P P P P In In In In P P P P In In In In P P P P In In In In P P P P In In In In P P P P In In In In P P P", "substrate_atoms": 56, "positions_from_the_learned_potential_A": [[-2.34, -6.1, 6.76], [-5.95, -3.43, 8.76], [-2.47, -3.79, 8.31], [-2.03, -1.17, 9.96], [-4.12, -4.75, 10.49], [1.96, -3.61, 12.04], [-1.96, -3.5, 11.9], [0.0, -2.37, 13.71], [-2.06, -5.94, 13.71], [2.06, -3.56, 15.35], [-2.06, -3.56, 15.35], [-2.06, -1.19, 16.99], [-4.11, -4.75, 16.99], [2.06, -3.56, 18.64], [-2.06, -3.56, 18.64], [0.0, -2.37, 20.28], [-2.06, -5.94, 20.28], [2.06, -3.56, 21.92], [-2.06, -3.56, 21.92], [-2.06, -1.19, 23.57], [-4.11, -4.75, 23.57], [-6.17, -3.54, 25.23], [-2.08, -3.57, 25.3], [0.06, -2.33, 27.39], [-1.97, -5.98, 26.81], [-5.76, -3.37, 28.77], [-2.37, -1.38, 28.85], [-3.01, -4.11, 29.66], [-4.4, -2.54, 6.76], [-3.9, -7.0, 8.76], [-4.53, -0.23, 8.31], [0.02, -4.73, 9.96], [-6.17, -1.19, 10.49], [-0.09, -0.05, 12.04], [0.09, -7.06, 11.9], [2.06, -5.94, 13.71], [-4.11, -2.37, 13.71], [0.0, 0.0, 15.35], [-4.11, -0.0, 15.35], [0.0, -4.75, 16.99], [-6.17, -1.19, 16.99], [0.0, 0.0, 18.64], [-4.11, -0.0, 18.64], [2.06, -5.94, 20.28], [-4.11, -2.37, 20.28], [0.0, 0.0, 21.92], [-4.11, -0.0, 21.92], [0.0, -4.75, 23.57], [-6.17, -1.19, 23.57], [-8.21, -0.0, 25.23], [0.01, -7.12, 25.22], [2.07, -5.93, 27.39], [-4.1, -2.28, 26.81], [-3.75, -6.85, 28.77], [-0.33, -4.92, 28.84], [-4.88, -0.44, 30.71], [-6.98, -1.65, 54.68], [-0.62, -2.72, 53.08], [-5.13, -2.72, 53.09], [-2.87, -6.62, 53.09], [1.24, -6.4, 52.18], [-4.96, -0.47, 51.87], [-0.79, -0.48, 51.87], [1.24, -3.98, 51.87], [-2.88, -4.02, 52.48], [-0.82, -0.46, 49.35], [-4.93, -0.46, 49.35], [-2.88, -4.02, 49.67], [1.24, -4.02, 49.35], [-0.82, -5.21, 48.56], [-4.93, -5.21, 48.56], [-6.99, -1.65, 48.56], [-2.88, -1.65, 48.56], [-4.93, -5.21, 46.01], [-0.82, -5.21, 46.01], [-2.88, -1.65, 46.01], [-6.99, -1.65, 46.01], [-0.82, -2.84, 45.13], [-4.93, -2.84, 45.13], [-2.88, -6.4, 45.13], [1.24, -6.4, 45.13], [-4.93, -2.84, 42.58], [-0.82, -2.84, 42.58], [1.24, -6.4, 42.58], [-2.88, -6.4, 42.58], [-0.82, -0.46, 41.71], [-4.93, -0.46, 41.71], [-2.88, -4.02, 41.71], [1.24, -4.02, 41.71], [-4.93, -0.46, 39.16], [-0.82, -0.46, 39.16], [1.24, -4.02, 39.16], [-2.88, -4.02, 39.16], [-4.93, -5.21, 38.28], [-0.82, -5.21, 38.28], [-2.88, -1.65, 38.28], [-6.99, -1.65, 38.28], [-0.79, -5.2, 35.73], [-4.95, -5.23, 35.75], [-7.01, -1.67, 35.82], [-2.85, -1.63, 35.73], [-4.97, -2.81, 34.94], [-0.78, -2.82, 34.84], [1.24, -6.4, 34.73], [-2.87, -6.46, 34.93], [-0.68, -2.76, 32.31], [-5.13, -2.85, 32.44], [-2.98, -6.58, 32.44], [1.4, -6.31, 32.2], [-0.82, -0.5, 31.06], [1.21, -4.01, 31.07], [-2.9, -4.04, 32.1]], "relaxed_positions_A": [[-2.34, -6.1, 6.76], [-5.95, -3.43, 8.76], [-2.47, -3.79, 8.31], [-2.03, -1.17, 9.96], [-4.12, -4.75, 10.49], [1.96, -3.61, 12.04], [-1.96, -3.5, 11.9], [0.0, -2.37, 13.71], [-2.06, -5.94, 13.71], [2.06, -3.56, 15.35], [-2.06, -3.56, 15.35], [-2.06, -1.19, 16.99], [-4.11, -4.75, 16.99], [2.06, -3.56, 18.64], [-2.06, -3.56, 18.64], [0.0, -2.37, 20.28], [-2.06, -5.94, 20.28], [2.06, -3.56, 21.92], [-2.06, -3.56, 21.92], [-2.06, -1.19, 23.57], [-4.11, -4.75, 23.57], [-6.16, -3.56, 25.25], [-2.07, -3.56, 25.29], [0.06, -2.35, 27.24], [-1.95, -5.96, 26.73], [-5.8, -3.45, 28.68], [-2.38, -1.35, 28.86], [-3.08, -4.14, 29.58], [-4.4, -2.54, 6.76], [-3.9, -7.0, 8.76], [-4.53, -0.23, 8.31], [0.02, -4.73, 9.96], [-6.17, -1.19, 10.49], [-0.09, -0.05, 12.04], [0.09, -7.06, 11.9], [2.06, -5.94, 13.71], [-4.11, -2.37, 13.71], [0.0, 0.0, 15.35], [-4.11, 0.0, 15.35], [0.0, -4.75, 16.99], [-6.17, -1.19, 16.99], [0.0, 0.0, 18.64], [-4.11, 0.0, 18.64], [2.06, -5.94, 20.28], [-4.11, -2.37, 20.28], [0.0, 0.0, 21.92], [-4.11, 0.0, 21.92], [0.0, -4.75, 23.57], [-6.17, -1.19, 23.57], [-8.21, 0.01, 25.25], [0.03, -7.11, 25.18], [2.13, -5.92, 27.16], [-4.09, -2.27, 26.73], [-3.78, -6.89, 28.69], [-0.33, -4.92, 28.87], [-4.65, -0.29, 30.19], [-7.0, -1.66, 54.65], [-0.64, -2.73, 53.06], [-5.14, -2.73, 53.06], [-2.89, -6.63, 53.06], [1.22, -6.41, 52.16], [-4.98, -0.48, 51.84], [-0.8, -0.49, 51.85], [1.22, -3.99, 51.84], [-2.89, -4.03, 52.45], [-0.84, -0.47, 49.33], [-4.95, -0.47, 49.32], [-2.89, -4.03, 49.65], [1.22, -4.03, 49.33], [-0.84, -5.22, 48.53], [-4.95, -5.22, 48.53], [-7.01, -1.66, 48.53], [-2.89, -1.66, 48.53], [-4.95, -5.22, 45.98], [-0.84, -5.22, 45.98], [-2.89, -1.66, 45.98], [-7.0, -1.66, 45.98], [-0.84, -2.84, 45.11], [-4.95, -2.84, 45.11], [-2.89, -6.41, 45.11], [1.22, -6.41, 45.11], [-4.95, -2.84, 42.56], [-0.84, -2.84, 42.56], [1.22, -6.41, 42.56], [-2.89, -6.41, 42.56], [-0.84, -0.47, 41.68], [-4.95, -0.47, 41.68], [-2.89, -4.03, 41.68], [1.22, -4.03, 41.68], [-4.95, -0.47, 39.13], [-0.84, -0.47, 39.13], [1.22, -4.03, 39.13], [-2.89, -4.03, 39.13], [-4.95, -5.22, 38.26], [-0.84, -5.22, 38.26], [-2.89, -1.66, 38.26], [-7.01, -1.66, 38.26], [-0.78, -5.19, 35.67], [-4.98, -5.25, 35.71], [-6.96, -1.64, 35.77], [-2.83, -1.65, 35.67], [-4.93, -2.86, 34.94], [-0.74, -2.8, 34.75], [1.23, -6.41, 34.62], [-2.88, -6.4, 34.94], [-0.86, -2.86, 32.15], [-5.37, -2.51, 32.42], [-2.8, -6.94, 32.41], [1.47, -6.27, 32.01], [-0.81, -0.56, 30.88], [1.16, -3.97, 30.87], [-3.12, -4.16, 32.04]], "largest_force_eV_per_A": 0.045}, "notes_on_the_results": {"warnings": ["MnTe's bare levels, and so the dipole, are those of its partly filled plane, and may be far from a real surface's. So may the line-up, where the crystals hardly bond.", "Alone, the slab of InP has states deep in its gap, as a face that isn't fully reconstructed does. Its bare levels, the dipole and the work may therefore be far from a real surface's, and so may the line-up where the crystals hardly bond.", "The joined cell has rearranged, moving an atom of Mn in MnTe by 2.3 Å, and another search could end elsewhere."]}, "run_times": ["structure search with the learned potential PET-MAD and D3 (112 atoms): 264 s on 16 vCPUs (AMD EPYC).", "r²SCAN+rVV10 potentials and edges of a bulk crystal in our DFT code, 2 runs (2 to 4 atoms): 6 to 13 s each on 16 vCPUs (AMD EPYC, Intel Xeon).", "HSE06 band edges of a bulk crystal in our DFT code, 2 runs (2 to 4 atoms): 14 to 19 s each on 16 vCPUs (AMD EPYC, Intel Xeon).", "r²SCAN+rVV10 relaxation of a slab in our DFT code, 5 runs (56 to 112 atoms): 50 to 857 s each on 16 vCPUs (AMD EPYC).", "r²SCAN+rVV10 single point of a slab in our DFT code, 2 runs (112 atoms): 238 to 333 s each on 60 vCPUs (Intel Xeon).", "r²SCAN+rVV10 single point of a slab in our DFT code, 3 runs (56 atoms): 37 to 105 s each on 16 vCPUs (AMD EPYC)."]}